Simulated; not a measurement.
{"property": "local vibrational modes of a defect", "host": "monoclinic ZrO₂", "formula": "ZrO2", "defect": "C on a site of O paired with N on a site of O", "symbol": "C_O–N_O", "charge": "+2", "space_group_of_the_host": "P2_1/c", "series": ["Local modes of C on a site of O paired with another defect, in monoclinic ZrO₂", "Local modes of C_O–N_O in monoclinic ZrO₂, by charge", "Local modes of C_O–N_O(+2) across hosts"], "method": "Every value is calculated by DFT, and not measured, in the plane-wave PAW program VASP 6.6.1, and is in the meta-GGA r²SCAN unless it's under another method's name. The cell has 72 sites, on the lattice of r²SCAN in our DFT code, with one mean-value k-point, a cutoff of 500 eV and the PAW files C_GW_new, N_GW_new, O_GW_new and Zr_sv_GW. Its charge has a uniform background, and its forces no correction for that. Each run began with a rough one in PBEsol, from neutral atoms, whose mismatch in charge can set off a BRMIX warning there. The form and spin that it starts from were the lowest at this charge in HSE06, in a search of many sites, shapes and spins in our DFT code, on an earlier build, in which this charge is stable for some Fermi levels. That leaves out states whose carrier spreads into the host's bands. Such a search misses a lower form in about 4% of cases. r²SCAN relaxed that start, and moved each light atom (N#2 and C#1) by ±0.02 Å along three axes. The other force constants began as the perfect supercell's in r²SCAN, with guessed springs for new bonds. Those that a local mode needs were then calculated, by further moves along it, until at least 95% of it lay along calculated moves. That analysis is by our own code. To compare methods, the screened hybrid HSE06 and the GGAs PBEsol and RPBE were each set to relax the defect in that cell, and to move it there along the highest of those modes, up to three (only the highest of a degenerate set), allowing for a small change in their shape. All keep that one lattice. Each method's own would change its values. There is no dispersion term, spin–orbit coupling, temperature or zero-point expansion of the lattice.", "lab_check": "For modes of heavier atoms, r²SCAN passed a check against 45 measured lines in semiconductors, with none in an oxide. It found no mode for one. Its harmonic values of the rest were 2.0% off on average and 9% at worst, and its changes between defects in one host were 8% off, with the right sign in 269 of the 270 that were over 3%. HSE06 was about 2% off, and PBEsol and RPBE 3 to 4% too low. Over both H and heavier atoms, 45 isotope shifts were 4.6% off. Most of the measured lines were read in abstracts, reviews and tables, and no mode in a gap of the host's bands was among them.", "known_error": "In 95 defects in oxides, nitrides and other crystals with wide gaps, a cell of about twice this size changed local modes by 0.5% on average and 2.6% at most, but for one that relaxed otherwise. A 2×2×2 k-mesh changed those of about 120 defects by 0.2% on average and 3% at most. Harder PAW files at 950 eV changed 115 defects' modes by 0.5% on average and 7% at most. Moving every atom changed three defects' by at most 0.2%. A mode near a band's edge can count as local in one cell and not in another, and one can be missed if it's weakly localised, above all in a gap, or if it lies mostly on a displaced neighbour. Under 1,000 cm⁻¹ HSE06's values, which come from its forces, are now and then rough. ", "definitions": "A local mode here lies outside the perfect crystal's phonon bands (over 1% above their top, or in a gap and 2.5% clear of them), and has at least 30% of its kinetic energy on the light atoms and their neighbours. The defect's other atoms may have modes of their own, which are given apart, and only where they were calculated and lie over 2% above the bands. The point group is that of the atoms within about 3 Å of the defect, to 0.05 Å. Modes that it makes degenerate are given as one, at their mean, since the cell's shape and its k-points can split them, and can lower the point group too. Wavenumbers are harmonic unless they're called anharmonic, and are for each element's commonest isotope. Whether a mode shows in infrared absorption or Raman scattering isn't calculated. A light atom's force constants and own wavenumbers are with every other atom held, along its three principal axes, and aren't lines of a spectrum. Its quartiles are those of the wavenumbers among which its kinetic energy along that axis is shared once all atoms move. Inside the host's bands these are rough, since they rest mostly on the perfect crystal's force constants, and are no sharp lines. A small v is a vacancy.", "structure_in_r²SCAN": {"shape": "One C lies between the sites, with 1 N at 1.23 Å, 3 Zr at 2.29 to 2.96 Å and 4 O at 2.56 to 2.67 Å. One N lies 0.83 Å from a 3-fold site of O, with 1 C at 1.23 Å, 3 Zr at 2.30 to 2.67 Å and 4 O at 2.64 to 2.81 Å. A 3-fold site of O is empty, 1.05 Å from the C and 2.22 Å from the N. Those two atoms are 1.23 Å apart.", "point_group": "C1", "atoms_Å": {"C#1": "0.000 0.000 0.000", "N#2": "-0.136 1.189 -0.285", "Zr#3": "2.076 0.705 -0.678", "Zr#4": "-1.213 3.301 -0.115", "Zr#5": "-1.307 -2.011 -0.203", "Zr#6": "-0.756 0.980 -2.878"}, "largest_force_left_eV/Å": 0.005}, "electrons_in_r²SCAN": {"net_spin_μB": 1, "moments_in_the_atoms'_spheres_μB": {"C#1": 0.2, "N#2": 0.12, "Zr#3": 0.13, "Zr#5": 0.05}, "least_gap_within_one_spin_at_the_k_point_eV": 1.62, "energies_of_other_net_spins_above_it_unrelaxed_eV": {"3 μB": 4.1}}, "top_of_the_host's_phonon_bands_in_r²SCAN": "806 cm⁻¹, from the force constants of a perfect cell of 144 sites. Those lack the long-range field of the longest longitudinal optical waves, which may lie higher, or in a gap. Without that field a gap among the optical bands can also close, and a mode in it then isn't listed.", "local_modes": [{"r²SCAN_wavenumber_cm⁻¹": 1741, "degeneracy": 1, "lies": "116% above the host's phonon bands", "motion": "It mainly stretches N#2–C#1.", "shares_of_its_kinetic_energy": {"C#1": 0.54, "N#2": 0.46}, "moves_for_a_longest_of_1": {"C#1": "0.08 -0.97 0.23", "N#2": "-0.13 0.82 -0.18"}, "changes_of_bonds_with_those_moves": {"C#1–N#2": 1.85, "N#2–Zr#3": 0.27, "N#2–Zr#4": -0.77, "N#2–Zr#6": -0.14, "C#1–Zr#3": 0.3, "C#1–Zr#5": -0.75}, "isotopes_in_r²SCAN": [{"change": "¹⁵N in place of ¹⁴N at N#2", "wavenumber_cm⁻¹": 1714, "shift_cm⁻¹": -26.6}, {"change": "¹³C in place of ¹²C at C#1", "wavenumber_cm⁻¹": 1704, "shift_cm⁻¹": -36.8}], "by_method_cm⁻¹": {"r²SCAN": 1741, "HSE06": 1790, "PBEsol": 1709, "RPBE": 1701}, "methods'_range_as_%_of_their_mean": 5.1}], "light_atoms_in_r²SCAN": [{"atom": "N#2", "neighbours_Å": {"C#1": 1.23, "Zr#3": 2.298, "Zr#4": 2.377, "Zr#6": 2.675}, "principal_axes": [{"axis": "-0.16 0.97 -0.20", "force_constant_eV/Å²": 73.8, "own_wavenumber_cm⁻¹": 1197, "quartiles_cm⁻¹": [260, 450, 1740]}, {"axis": "0.97 0.19 0.16", "force_constant_eV/Å²": 8.04, "own_wavenumber_cm⁻¹": 395, "quartiles_cm⁻¹": [340, 380, 430]}, {"axis": "-0.20 0.17 0.97", "force_constant_eV/Å²": 6.77, "own_wavenumber_cm⁻¹": 362, "quartiles_cm⁻¹": [220, 370, 430]}]}, {"atom": "C#1", "neighbours_Å": {"N#2": 1.23, "Zr#3": 2.295, "Zr#5": 2.407}, "principal_axes": [{"axis": "0.06 -0.97 0.23", "force_constant_eV/Å²": 74.5, "own_wavenumber_cm⁻¹": 1299, "quartiles_cm⁻¹": [270, 1740, 1740]}, {"axis": "0.97 0.00 -0.26", "force_constant_eV/Å²": 10.9, "own_wavenumber_cm⁻¹": 498, "quartiles_cm⁻¹": [470, 510, 540]}, {"axis": "0.25 0.24 0.94", "force_constant_eV/Å²": 5.67, "own_wavenumber_cm⁻¹": 358, "quartiles_cm⁻¹": [270, 370, 430]}]}], "bonds_by_method_Å": {"C#1–N#2": {"r²SCAN": 1.23, "HSE06": 1.226, "PBEsol": 1.237, "RPBE": 1.24}}, "host_crystal": {"primitive_cell_Å": ["5.1534 0.0000 -0.0098", "0.0000 5.2249 0.0000", "-0.8617 0.0000 5.2606"], "supercell_matrices": {"72 sites": [[-1, 1, 1], [-1, -1, 1], [1, 0, 2]]}}, "run_times": ["r²SCAN relaxation, force constants and local modes, in VASP, in the small cell (72 atoms): 3,460 s on 16 vCPUs (AMD EPYC).", "HSE06 relaxation and displacements, in VASP, in the small cell (72 atoms): 4,245 s on 32 vCPUs (AMD EPYC).", "PBEsol relaxation and displacements, in VASP, in the small cell (72 atoms): 1,343 s on 16 vCPUs (Intel Xeon).", "RPBE relaxation and displacements, in VASP, in the small cell (72 atoms): 1,099 s on 16 vCPUs (Intel Xeon).", "r²SCAN single point at another spin, in VASP, in the small cell (72 atoms): 354 s on 16 vCPUs (AMD EPYC)."]}